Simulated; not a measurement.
{"series": "Adsorption of the hydrogen halides on amorphous Al₂O₃ with 7.2 OH per nm²", "what_changes": "the halogen", "about": "These values are gathered from the members' own records, and the series may have further members that aren't given here. A pair of members is compared in the methods that have both. The methods disagree on it if two put it in opposite orders, each by more than any stated margin, and it's otherwise too close to tell if one is within that margin. Signs are counted likewise. A percentage is null where the mean size is within the margin. Agreement between methods doesn't show that they're right.", "quantities": [{"quantity": "adsorption energy, in eV", "methods_and_checks": ["Plane-wave PAW DFT, with one adsorbate in a periodic slab's cell. A learned potential proposed the poses, r²SCAN+rVV10 relaxed the best, and the other functionals took its lowest structure, which they relaxed again on metals and left as it was elsewhere, so another form may be lower in them. Each value is for the lowest structure found in which the adsorbate stays whole, counted from the clean slab and the free adsorbate, and is negative for binding. A member that reacted in every start, or in effect in its lowest structure, is missing. Reactions weren't searched for and no barrier was calculated, so a member with no remark on a lower product may be only metastable too. Members can also differ in their cell, as each one's coverage shows, and unlike surfaces in their slab's thickness and in how fully they're ended."], "members": [{"member": "HF", "note": "0.9 per nm²; hydrogen-bonded; counted from a metastable form of the clean slab; the search also met a lower product of a reaction, at -1.10 eV in r²SCAN+rVV10; its class is unchecked against measurements", "r²SCAN+rVV10": -0.94, "rev-vdW-DF2": -0.89, "RPBE-D3": -0.82, "HSE06-D3": -0.86, "ωB97M-V": -0.8}, {"member": "HCl", "note": "0.9 per nm²; hydrogen-bonded; counted from a metastable form of the clean slab; the search also met a lower product of a reaction, at -1.43 eV in r²SCAN+rVV10; its class is unchecked against measurements", "r²SCAN+rVV10": -0.53, "rev-vdW-DF2": -0.48, "RPBE-D3": -0.5, "HSE06-D3": -0.53, "ωB97M-V": -0.47}, {"member": "HBr", "note": "0.9 per nm²; hydrogen-bonded; counted from a metastable form of the clean slab; the search also met a lower product of a reaction, at -1.45 eV in r²SCAN+rVV10; its class is unchecked against measurements", "r²SCAN+rVV10": -0.52, "rev-vdW-DF2": -0.47, "RPBE-D3": -0.5, "HSE06-D3": -0.54, "ωB97M-V": -0.44}, {"member": "HI", "note": "0.9 per nm²; hydrogen-bonded; counted from a metastable form of the clean slab; the search also met a lower product of a reaction, at -1.45 eV in r²SCAN+rVV10; its class is unchecked against measurements", "r²SCAN+rVV10": -0.47, "rev-vdW-DF2": -0.42, "RPBE-D3": -0.46, "HSE06-D3": -0.54, "ωB97M-V": -0.4}], "agreement": {"margin": 0.05, "all methods": {"on_each_member's_sign": {"agree": 4, "disagree": 0}, "on_each_pair's_order": {"agree": 3, "disagree": 0, "too_close_to_tell": 3}}, "rev-vdW-DF2 against r²SCAN+rVV10": {"on_each_member's_sign": {"agree": 4, "disagree": 0}, "on_each_pair's_order": {"agree": 4, "disagree": 0, "too_close_to_tell": 2}, "mean_difference": 0.05, "mean_absolute_difference_as_percent_of_the_mean_size": 8.1, "mean_absolute_difference_in_changes_between_members_as_percent_of_their_mean_size": 0.0}, "RPBE-D3 against r²SCAN+rVV10": {"on_each_member's_sign": {"agree": 4, "disagree": 0}, "on_each_pair's_order": {"agree": 3, "disagree": 0, "too_close_to_tell": 3}, "mean_difference": 0.045, "mean_absolute_difference_as_percent_of_the_mean_size": 7.3, "mean_absolute_difference_in_changes_between_members_as_percent_of_their_mean_size": 23.9}, "HSE06-D3 against r²SCAN+rVV10": {"on_each_member's_sign": {"agree": 4, "disagree": 0}, "on_each_pair's_order": {"agree": 3, "disagree": 0, "too_close_to_tell": 3}, "mean_difference": -0.0025, "mean_absolute_difference_as_percent_of_the_mean_size": 6.9, "mean_absolute_difference_in_changes_between_members_as_percent_of_their_mean_size": 33.1}, "ωB97M-V against r²SCAN+rVV10": {"on_each_member's_sign": {"agree": 4, "disagree": 0}, "on_each_pair's_order": {"agree": 4, "disagree": 0, "too_close_to_tell": 2}, "mean_difference": 0.0875, "mean_absolute_difference_as_percent_of_the_mean_size": 14.2, "mean_absolute_difference_in_changes_between_members_as_percent_of_their_mean_size": 17.6}}}]}